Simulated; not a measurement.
{"formula": "Ra3CaSn2O6", "space_group": "P-3m1", "property": "effective masses", "method": {"name": "r²SCAN without spin–orbit coupling or phonons, as the bare bands' conductivity masses, averaged over each edge's carriers at 300 K", "program": "The DFT code and BoltzTraP2 26.3.1", "known_error": "In our tests against HSE06 with spin–orbit coupling, r²SCAN's mean masses were 8% off for the electrons of 12 semiconductors and 13% off for the holes of nine, which were mostly too light."}, "notes": ["A carrier's mass is the harmonic mean over directions.", "The distance to the next band is the least at one k-point, among the states within 0.1 eV of the edge.", "The remaining notes are on the crystal's structure and ground state.", "Nearly all the compounds of Ra from which the hull is built are copies of like elements' compounds, so a missing competing phase is likelier than usual.", "The gap in r²SCAN is typically 20 to 30% too narrow, by our tests."], "values": {"electron_mass_mₑ": 0.63, "electron_masses_by_direction_mₑ": {"in the ab plane": 0.48, "along c": 1.7}, "electron_density_of_states_mass_mₑ": 1.1, "effective_density_of_conduction_states_at_300_K_per_cm3": 2.9e+19, "conduction_bottom_at": "K", "distance_to_the_next_conduction_band_eV": 2.01, "hole_mass_mₑ": 0.97, "hole_masses_by_direction_mₑ": {"in the ab plane": 0.73, "along c": 2.9}, "hole_density_of_states_mass_mₑ": 1.1, "effective_density_of_valence_states_at_300_K_per_cm3": 2.8e+19, "valence_top_at": "Γ", "distance_to_the_next_valence_band_eV": 0.85}, "structure": {"cell": {"a": 6.192, "c": 7.288}, "sites": [["Ra", "1a", 0, 0, 0], ["Ra", "2d", "1/3", "2/3", 0.3689], ["Ca", "1b", 0, 0, 0.5], ["Sn", "2d", "1/3", "2/3", 0.8415], ["O", "6i", 0.1731, 0.8269, 0.6925]], "relaxed_in": "r²SCAN", "starting_structure": "a guess, made by putting other elements into another crystal's structure, with its cell estimated from like compounds, by learned potentials and a fit to DFT's volumes"}, "ground_state": {"method": "r²SCAN", "program": "dft", "energy_above_hull_meV_per_atom": 0, "magnetic_order": "none"}, "run_times": {"this_property": ["r²SCAN single point with band energies (12 atoms, 4×4×4 k-mesh, bands at 38 k-points): 26 s on 4 vCPUs (Intel Xeon).", "r²SCAN single point with band energies, 4 runs (12 atoms, 4×4×4 k-mesh): from 25 s (bands at 225 k-points) to 50 s (bands at 250 k-points) on 16 vCPUs (Intel Xeon), summing to 2.4 min.", "BoltzTraP2, band interpolation and Boltzmann transport (12 atoms, 3 bands, 477 irreducible k-points): 3 s on 4 vCPUs (Intel Xeon).", "Together these used 41 vCPU-minutes."]}}